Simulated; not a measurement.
{"formula": "Pb4La3BiO14", "space_group": "C2", "property": "orbital make-up of the electronic states", "method": {"name": "r²SCAN, with Löwdin's projections of the states", "program": "our DFT code", "known_error": "In our tests on 61 crystals, our DFT code and VASP agreed within 0.05 eV on a centre and 1 point on a share nine times in ten, but another choice of orbitals often changes a share by 10 to 60% of itself, and typically moves a centre by 0.1 eV, or by 0.3 for an early metal's d and 0.7 for a metal's p."}, "notes": ["Our DFT code projects the states on free atoms' orbitals, made orthogonal by Löwdin's method, and our own script averages over energy, so counts and shares are approximate.", "A shell's centre is the mean energy of the middle 80% of its filled states, over all its element's atoms, and its marks are the means around their 10% and 90% points. Its count includes its share of the bonds, so a formally empty shell has one too.", "What a shell has below the lowest energy that is counted, as in the 2s bands of N, O and F, is left out, so its count can be short.", "Energies are from the valence-band top, and states are counted down to −12 eV, or −17 for Pb 6s and Bi 6s. A shell may have gaps between its marks, so its centre is a mean and needn't be a level. Weight in a distant band can pull a mark far out, and the centre too.", "The shares of the highest filled and the lowest empty state are means over any states that are degenerate with them. Those within 0.3 eV can differ, since a flatter band nearby can outweigh that state.", "The rest of the states lies in shells that aren't named, such as most elements' outer s, or in no orbital, as between the atoms. Most metals' empty p shells aren't projected on, so their neighbours' counts and shares take in part of that weight.", "The d shell of La is wide enough to take in part of the neighbours' states, so its weight in the filled states can be too high.", "The f shell of La is empty in the free atom, so its count is mixed in from other states, and its weight in the filled states depends much on the projection.", "These states are calculated without spin–orbit coupling, which would split Bi 6p and Pb 6p.", "The remaining notes are on the crystal's structure and ground state.", "The gap in r²SCAN is typically 20 to 30% too narrow, by our tests."], "structure": {"cell": {"a": 13.392, "b": 7.809, "c": 7.761, "beta": 124.81}, "sites": [["Pb", "2a", 0, 0, 0], ["Pb", "2b", 0, 0.0017, 0.5], ["Pb", "4c", 0.2481, 0.7541, 0.9996], ["La", "2a", 0, 0.4984, 0], ["La", "4c", 0.2457, 0.7485, 0.5045], ["Bi", "2b", 0, 0.4654, 0.5], ["O", "4c", 0.0889, 0.004, 0.338], ["O", "4c", 0.1199, 0.2247, 0.657], ["O", "4c", 0.1244, 0.213, 0.0839], ["O", "4c", 0.1244, 0.4923, 0.3753], ["O", "4c", 0.1253, 0.7841, 0.0946], ["O", "4c", 0.1326, 0.8058, 0.6687], ["O", "4c", 0.1619, 0.5034, 0.91]], "relaxed_in": "r²SCAN", "starting_structure": "a guess, made by putting other elements into another crystal's structure, and relaxing or resizing it with learned potentials"}, "values": {"filled_shells": {"Pb 6s": {"electrons_per_atom": 0.9, "centre_eV": -6.77, "lower_mark_eV": -8.4, "upper_mark_eV": -4.9}, "Pb 6p": {"electrons_per_atom": 0.9, "centre_eV": -3.2, "lower_mark_eV": -4.3, "upper_mark_eV": -1.8}, "La 5d": {"electrons_per_atom": 1.1, "centre_eV": -2.22, "lower_mark_eV": -3.9, "upper_mark_eV": -0.9}, "La 4f": {"electrons_per_atom": 0.2, "centre_eV": -1.33, "lower_mark_eV": -3.1, "upper_mark_eV": -0.5}, "Bi 6s": {"electrons_per_atom": 1.8, "centre_eV": -7.98, "lower_mark_eV": -9.1, "upper_mark_eV": -0.3}, "Bi 6p": {"electrons_per_atom": 1.3, "centre_eV": -3.17, "lower_mark_eV": -4.0, "upper_mark_eV": -1.8}, "O 2p": {"electrons_per_atom": 4.9, "centre_eV": -1.84, "lower_mark_eV": -4.4, "upper_mark_eV": -0.6}}, "shares_within_0.3_eV_of_the_valence_band_top_percent": {"O 2p": 87, "Bi 6s": 6, "La 5d": 2, "La 4f": 1, "Bi 6p": 1, "the rest": 4}, "shares_within_0.3_eV_of_the_conduction_band_bottom_percent": {"O 2p": 46, "Pb 6s": 30, "Bi 6s": 2, "La 5d": 2, "Bi 6p": 1, "the rest": 18}, "shares_of_the_highest_filled_state_percent": {"O 2p": 96, "the rest": 4}, "shares_of_the_lowest_empty_state_percent": {"O 2p": 45, "Pb 6s": 29, "Bi 6s": 3, "La 5d": 2, "Bi 6p": 1, "the rest": 20}}, "ground_state": {"method": "r²SCAN", "program": "our DFT code", "energy_above_hull_meV_per_atom": 0, "magnetic_order": "none"}, "run_times": {"this_property": ["Our DFT code, r²SCAN single point with density of states (22 atoms, 4×4×4 k-mesh, 9×9×9 k-mesh for the density of states): 2.7 min on 16 vCPUs (Intel Xeon)."]}}